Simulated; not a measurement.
{"formula": "Tl2Gd3Cu5S8", "space_group": "Cm", "property": "altermagnetism and spin splitting", "method": {"name": "r²SCAN", "program": "dft", "known_error": "Its classing of a given order agreed with a second analysis for all 137 antiferromagnets in our tests, so it is as sure as the calculated order and structure."}, "notes": ["These values belong to the calculated collinear order, which may well not be the real one, and another order would have others.", "The values leave out spin–orbit coupling.", "The remaining notes are on the crystal's structure and ground state.", "The gap in r²SCAN is typically 20 to 30% too narrow, by our tests.", "r²SCAN can choose the wrong magnetic order, or give one to a crystal that really has none."], "caution": "The crystal's structure or ground state is in some doubt; see the notes after the results.", "structure": {"cell": {"a": 13.824, "b": 3.942, "c": 14.747, "beta": 111.53}, "sites": [["Tl", "2a", 0, 0, 0], ["Tl", "2a", 0.3673, 0, 0.5791], ["Gd", "2a", 0.0288, 0, 0.3997], ["Gd", "2a", 0.1921, 0, 0.7775], ["Gd", "2a", 0.324, 0, 0.1673], ["Cu", "2a", 0.5772, 0, 0.2429], ["Cu", "2a", 0.6525, 0, 0.5842], ["Cu", "2a", 0.7169, 0, 0.9568], ["Cu", "2a", 0.7761, 0, 0.3258], ["Cu", "2a", 0.9761, 0, 0.7918], ["S", "2a", 0.0599, 0, 0.5895], ["S", "2a", 0.3057, 0, 0.9772], ["S", "2a", 0.3738, 0, 0.3657], ["S", "2a", 0.5653, 0, 0.8221], ["S", "2a", 0.6717, 0, 0.4221], ["S", "2a", 0.6825, 0, 0.1492], ["S", "2a", 0.8012, 0, 0.7302], ["S", "2a", 0.9797, 0, 0.2003]], "relaxed_in": "r²SCAN", "starting_structure": "a guess, made by putting other elements into another crystal's structure, and relaxing or resizing it with learned potentials"}, "values": {"is_altermagnet": false, "largest_spin_moment_within_a_sphere_μB": 6.95}, "ground_state": {"method": "r²SCAN", "program": "dft", "energy_above_hull_meV_per_atom": 4, "magnetic_order": "antiferromagnetic", "kind_of_order_is_decided_in_this_method": false}, "notes_on_the_results": {"notes": ["In the calculated order, spins are opposed in all of the Gd1–Gd1 pairs at 3.94 Å and in all of the Gd2–Gd2 pairs at 3.94 Å. An element's sites are numbered as they come in the structure. The real crystal's pattern can be another.", "It isn't an altermagnet, since a translation takes one spin's atoms to the other's, which makes the two spins' bands the same at every k-point. None of the orders that were searched is one.", "The remaining notes are on the crystal's structure and ground state.", "The magnetic order is undecided, since the lowest states are too close to rank with confidence.", "The gap depends on the order: in r²SCAN and on the same k-points, another state, with a net moment of 7.0 μB per formula unit, has a gap that is 0.17 eV narrower."]}}